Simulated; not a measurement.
{"formula": "Na2RaSn", "space_group": "Pmmn", "property": "orbital make-up of the electronic states", "method": {"name": "r²SCAN, with Löwdin's projections of the states", "program": "our DFT code", "known_error": "In our tests on 61 crystals, our DFT code and VASP agreed within 0.05 eV on a centre and 1 point on a share nine times in ten, but another choice of orbitals often changes a share by 10 to 60% of itself, and typically moves a centre by 0.1 eV, or by 0.3 for an early metal's d and 0.7 for a metal's p."}, "notes": ["Our DFT code projects the states on free atoms' orbitals, made orthogonal by Löwdin's method, and our own script averages over energy, so counts and shares are approximate.", "A shell's centre is the mean energy of the middle 80% of its filled states, over all its element's atoms, and its marks are the means around their 10% and 90% points. Its count includes its share of the bonds, so a formally empty shell has one too.", "Energies are from the Fermi level, and states are counted down to −17 eV. A shell may have gaps between its marks, so its centre is a mean and needn't be a level. Weight in a distant band can pull a mark far out, and the centre too.", "Densities of states are of both spins, and are converged to about 5%, except beside narrow peaks and in dips. Those at the Fermi level are averaged over about 0.1 eV, so beside a steep edge they take in its tail.", "The rest of the states lies in shells that aren't named, such as most elements' outer s, or in no orbital, as between the atoms. Most metals' empty p shells aren't projected on, so their neighbours' counts and shares take in part of that weight.", "The empty d shell of Ra is projected on for the shares, and not for the counts.", "The d shell of Ra is wide enough to take in part of the neighbours' states, so its weight at the Fermi level can be too high.", "These states are calculated without spin–orbit coupling, which would split Sn 5p.", "The remaining notes are on the crystal's structure and ground state.", "Nearly all the compounds of Ra from which the hull is built are copies of like elements' compounds, so a missing competing phase is likelier than usual."], "caution": "The crystal's structure or ground state is in some doubt; see the notes after the results.", "values": {"filled_shells": {"Sn 5s": {"electrons_per_atom": 1.7, "centre_eV": -6.38, "lower_mark_eV": -6.6, "upper_mark_eV": -5.3}, "Sn 5p": {"electrons_per_atom": 4.2, "centre_eV": -0.94, "lower_mark_eV": -2.0, "upper_mark_eV": -0.4}}, "states_at_the_fermi_level_per_eV_per_atom": 0.025, "mean_states_per_eV_per_atom_in_ranges_from_the_fermi_level": {"−1.5 to 0 eV": 0.68, "−0.3 to 0 eV": 0.18, "0 to 0.3 eV": 0.022, "0 to 1.5 eV": 0.46}, "shares_at_the_fermi_level_percent": {"Sn 5p": 73, "Ra 6d": 13, "Sn 5s": 3, "the rest": 11}, "states_at_the_fermi_level_per_eV_per_atom_of_its_element": {"Ra 6d": 0.013, "Sn 5s": 0.003, "Sn 5p": 0.073}}, "structure": {"origin_choice": 2, "cell": {"a": 5.56, "b": 7.045, "c": 7.712}, "sites": [["Na", "4e", 0.25, 0.0236, 0.0997], ["Ra", "2a", 0.25, 0.25, 0.5669], ["Sn", "2b", 0.25, 0.75, 0.7568]], "relaxed_in": "r²SCAN", "starting_structure": "a guess, made by putting other elements into another crystal's structure, with its cell estimated from like compounds, by learned potentials and a fit to DFT's volumes"}, "ground_state": {"method": "r²SCAN", "program": "our DFT code", "energy_above_hull_meV_per_atom": 0, "magnetic_order": "none"}, "notes_on_the_results": {"notes": ["Within 1.5 eV of the Fermi level the density of states, per eV and atom and averaged over about 0.1 eV, is highest (1.39) at −0.45 eV. It stays above half of that from −0.97 to −0.28 eV. Within 1.5 eV of the Fermi level it is lowest (0.014) at +0.10 eV.", "The remaining notes are on the crystal's structure and ground state.", "The ground state's bands, in r²SCAN, touch or overlap only slightly, and that functional can close a real gap."]}, "run_times": {"this_property": ["Our DFT code, r²SCAN single point with density of states, 2 runs (8 atoms, 175 k-points, 1,080-point k-mesh for the density of states): 44 to 55 s each on 16 vCPUs (Intel Xeon).", "Of these, the runs added for the analysis of the shells (methods run: r²SCAN) used 15 vCPU-minutes.", "Of these, the runs added for the analysis of the Fermi level (methods run: r²SCAN) used 12 vCPU-minutes.", "A calculation may also rest on runs that weren't added for it."]}}